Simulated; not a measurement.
{"material": "P-1 CaGe₂O₅(10-1) on Pca2₁ HfO₂(100)", "family": "junctions of semiconductors and insulators", "design": {"substrate": "HfO2 Pca2_1", "film": "CaGe2O5", "fit": 1}, "method": "One abrupt interface between two stoichiometric slabs in vacuum, at 0 K, with the film strained to the substrate. Indices are on the axes of each space group's standard setting. Each crystal was relaxed beforehand in r²SCAN+rVV10 in VASP. The learned potential PET-MAD ranked its faces and endings, and with D3 chose the arrangement, and but for magnetic metals and some other magnets set the film's thinning and inner displacements and each slab's far face, which DFT holds as they are. r²SCAN+rVV10 in our DFT code (PAW, 480 eV, dipole correction) relaxed up to 6 Å on each side of the interface, and the same atoms of each slab alone, for up to three pairs of endings. The values are those of the pair with the highest work of separation less the cost of its two cuts, which is the potential's less what the bare slabs gain in DFT. Band edges are those of the unstrained bulk crystals in HSE06, plus any spin–orbit shift from r²SCAN in VASP, lined up by the atoms' potentials in each slab's middle, and followed to the interface along any field there.", "check_against_measurements": {"summary": "The valence offsets were compared with published measurements on 103 pairs, whatever face was measured, and the conduction offsets on 40, many of them derived from measured gaps. They were 0.91 and 0.93 eV off (root mean square). Half of the valence offsets were within 0.38 eV, but 19 missed by over 1 eV, and the worst by 3.9 eV. Sorted afterwards, those with a face that is said to be made neutral by a partly filled plane, or with a warning of a field, did no better than predicting no change, and those with a gap of over 6 eV were about 1.2 eV off. The work and the dipole are unchecked. About a fifth of the library was added after this comparison: most of its magnets, ordered alloys and semimetals, every crystal of over 24 atoms, and those with Pr, Nd or a noble gas.", "properties": {"valence offset": {"bar": "missed, with a mean error in a change of 0.92 eV, against a bar of 0.35 and 1.76 for predicting no change", "least_change_taken_as_resolved": "0.95 eV"}, "conduction offset": {"bar": "missed, with a mean error in a change of 0.70 eV, against a bar of 0.35 and 1.42 for predicting no change", "least_change_taken_as_resolved": "0.95 eV"}}}, "warnings": ["Nothing tests how far the two crystals would react in time, or whether this interface could be grown. Other faces, endings or oxygen contents can give very different values."], "caution": "Some of these results are doubtful; see the notes after them.", "substrate": {"formula": "HfO2", "space_group": "Pca2_1", "lattice_lengths_A": [5.223, 5.015, 5.037], "face": "(100)", "cells_in_the_ending": 1, "outer_planes_before_relaxing": "O, O at 0.5 Å, Hf at 1.1 Å, Hf at 1.4 Å (the cut goes through a plane of O₂, and leaves it partly filled, with O)", "on_the_relaxed_bare_face": "each element's outermost atom lies at a depth of 0.0 Å for O and 0.9 Å for Hf", "hse06_gap_eV": 6.04, "r2scan_rvv10_gap_without_spin_orbit_coupling_eV": 4.95, "spin_orbit_coupling_included": true, "bare_ionisation_energy_eV": 8.8, "bare_electron_affinity_eV": 2.76}, "film": {"formula": "CaGe2O5", "space_group": "P-1", "lattice_lengths_A": [5.413, 5.526, 6.858], "face": "(10-1)", "cells_in_the_ending": 1, "outer_planes_before_relaxing": "O₂, Ca at 0.4 Å, Ge at 0.9 Å, Ca at 1.4 Å", "on_the_relaxed_bare_face": "each element's outermost atom lies at a depth of 0.0 Å for O, 0.5 Å for Ca and 1.0 Å for Ge", "note": "The lattice lengths are the unstrained crystal's, and the bare levels the strained film's.", "hse06_gap_eV": 4.67, "r2scan_rvv10_gap_without_spin_orbit_coupling_eV": 3.48, "spin_orbit_coupling_included": true, "bare_ionisation_energy_eV": 7.02, "bare_electron_affinity_eV": 2.35}, "fit": "2 cells of CaGe₂O₅(10-1) on 3 of HfO₂(100), with [111] along [011], in 75.8 Å² and 254 atoms; the film is strained by +1.6% and −4.5% in the plane and +2.2% along its normal", "values": {"valence_offset_eV": -0.24, "conduction_offset_eV": -1.61, "work_of_separation_J_per_m2": 2.27, "shortest_distance_across_A": 1.86, "interface_dipole_eV": -2.02, "alignment": "staggered (type II), with the lower conduction edge in CaGe₂O₅ and the higher valence edge in HfO₂"}, "standard_errors": {}, "definitions": {"valence_offset_eV": "The film's valence edge less the substrate's.", "conduction_offset_eV": "The film's conduction edge less the substrate's.", "work_of_separation_J_per_m2": "The energy to part the interface into two relaxed slabs, with the film still strained.", "shortest_distance_across_A": "The shortest distance between an atom of the substrate and one of the film.", "interface_dipole_eV": "How far joining raises the film's levels against the substrate's, from where a common vacuum level puts them."}, "search": ["the learned potential PET-MAD, with D3's dispersion, relaxed 32 placings of 2 pairs of endings, and has a work of separation of 2.26 J/m² for this one", "HfO₂ ends, before relaxing and in one cell of its face, in O, O at 0.5 Å, Hf at 1.1 Å, Hf at 1.4 Å (the cut goes through a plane of O₂, and leaves it partly filled, with O)", "CaGe₂O₅ ends, before relaxing and in one cell of its face, in O₂, Ca at 0.4 Å, Ge at 0.9 Å, Ca at 1.4 Å"], "other_endings": ["in the same DFT with CaGe₂O₅ ending in O₃, Ge at 0.7 Å, Ge at 1.0 Å, Ge at 1.3 Å, which ranks 0.68 J/m² behind: valence offset +0.68 eV, conduction offset −0.69 eV, dipole +0.83 eV and work of separation 1.59 J/m², with a bare ionisation energy of 8.96 eV for CaGe₂O₅ and Ge–O nearest across (its joined cell's furthest atom, of O, moved 1.50 Å; less sure, for a rearranged joined cell)"], "bonding": "shortest distance across 1.86 Å (Ge–O, the film's atom first); contacts within 1.17 times their covalent radii and 0.7 Å of both atoms' shortest: Ge–O 1.3 per nm² at 1.86 Å, O–Hf 7.9 per nm² at 2.03–2.36 Å, Ca–O 10.6 per nm² at 2.13–2.81 Å, Ca–Hf 1.3 per nm² at 3.40 Å", "structure": {"cell_A": [[5.015, 5.037, 0.0], [-10.029, 5.037, 0.0], [0.0, 0.0, 50.4]], "symbols": "O O Hf Hf O O O O Hf Hf O O O O Hf Hf O O O O Hf Hf O O O O Hf Hf O O O O Hf Hf O O O O Hf Hf O O O O Hf Hf O O O O Hf Hf O O O O Hf Hf O O O O Hf Hf O O O O Hf Hf O O O O Hf Hf O O O O Hf Hf O O O O Hf Hf O O O O Hf Hf O O O O Hf Hf O O O O Hf Hf O O O O Hf Hf O O O O Hf Hf O O O O Hf Hf O O O O O Ge Ge Ge O O O O O Ca Ge Ca O O O O O Ge Ge Ge O O O O O Ca Ge Ca O O O O O Ge Ge Ge O O O O O Ca Ge Ca O O O O O Ge Ge Ge O O O O O Ca Ge Ca O O O O O Ge Ge Ge O O O O O Ca Ge Ca O O O O O Ge Ge Ge O O O O O Ca Ge Ca O O O O O Ge Ge Ge O O O O O Ca Ge Ca O O O O O Ge Ge Ge O O O O O Ca Ge Ca O O", "substrate_atoms": 126, "positions_from_the_learned_potential_A": [[-5.0, 3.82, 6.56], [-2.55, 6.16, 6.74], [-3.81, 7.57, 7.49], [-1.22, 4.99, 7.67], [-2.29, 8.47, 8.36], [-4.93, 6.32, 8.61], [-4.91, 8.83, 9.15], [-2.28, 5.88, 9.48], [-1.2, 7.55, 10.08], [-3.84, 5.01, 10.41], [-2.84, 8.31, 10.98], [-0.18, 6.3, 11.4], [-5.21, 3.77, 11.7], [-2.87, 5.73, 12.19], [-3.85, 7.56, 12.71], [-1.17, 5.04, 13.05], [-2.15, 8.25, 13.57], [-4.81, 6.3, 14.11], [-4.81, 8.82, 14.27], [-2.15, 5.73, 14.8], [-1.17, 7.56, 15.32], [-3.85, 5.04, 15.66], [-2.87, 8.25, 16.18], [-0.2, 6.3, 16.72], [-5.22, 3.78, 16.88], [-2.87, 5.73, 17.41], [-3.85, 7.56, 17.93], [-1.17, 5.04, 18.27], [-2.15, 8.25, 18.79], [-4.79, 6.28, 19.35], [-4.79, 8.81, 19.45], [-2.19, 5.76, 20.07], [-1.13, 7.52, 20.56], [-3.85, 5.03, 21.01], [-2.68, 8.44, 21.53], [-0.18, 6.25, 21.9], [-5.14, 3.75, 22.29], [-2.85, 5.79, 22.79], [-3.76, 7.61, 23.12], [-1.13, 5.08, 23.68], [-2.13, 8.23, 24.21], [-5.0, 8.32, 24.53], [-5.0, 8.85, 6.56], [-7.57, 6.16, 6.74], [1.2, 2.53, 7.49], [-6.24, 4.99, 7.67], [2.72, 3.43, 8.36], [0.08, 1.29, 8.61], [0.11, 3.79, 9.15], [-7.29, 5.88, 9.48], [-6.21, 7.55, 10.08], [-8.85, 5.01, 10.41], [2.18, 3.27, 10.98], [-5.2, 6.3, 11.4], [-5.21, 8.81, 11.7], [-7.88, 5.73, 12.19], [1.17, 2.52, 12.71], [-6.18, 5.04, 13.05], [2.87, 3.21, 13.57], [0.2, 1.26, 14.11], [0.2, 3.78, 14.27], [-7.16, 5.73, 14.8], [-6.18, 7.56, 15.32], [-8.86, 5.04, 15.66], [2.15, 3.21, 16.18], [-5.22, 6.3, 16.72], [-5.22, 8.82, 16.88], [-7.88, 5.73, 17.41], [1.17, 2.52, 17.93], [-6.18, 5.04, 18.27], [2.87, 3.21, 18.79], [0.19, 1.25, 19.26], [0.21, 3.75, 19.55], [-7.16, 5.79, 19.98], [-6.14, 7.54, 20.52], [-8.87, 5.1, 20.81], [2.41, 3.4, 21.59], [-5.22, 6.29, 22.04], [-5.09, 8.78, 21.96], [-7.95, 5.88, 22.52], [0.72, 2.18, 23.49], [-6.49, 4.93, 23.42], [2.13, 3.47, 24.38], [-0.68, 0.92, 24.22], [0.01, 3.82, 6.56], [2.46, 6.16, 6.74], [-3.81, 2.53, 7.49], [3.79, 4.99, 7.67], [-2.29, 3.43, 8.36], [0.08, 6.32, 8.61], [-4.91, 3.79, 9.15], [2.74, 5.88, 9.48], [-1.2, 2.52, 10.08], [1.18, 5.01, 10.41], [-2.84, 3.27, 10.98], [-0.18, 1.26, 11.4], [-0.19, 3.77, 11.7], [2.15, 5.73, 12.19], [-3.85, 2.52, 12.71], [3.85, 5.04, 13.05], [-2.15, 3.21, 13.57], [0.2, 6.3, 14.11], [-4.81, 3.78, 14.27], [2.87, 5.73, 14.8], [-1.17, 2.52, 15.32], [1.17, 5.04, 15.66], [-2.87, 3.21, 16.18], [-0.2, 1.26, 16.72], [-0.2, 3.78, 16.88], [2.15, 5.73, 17.41], [-3.85, 2.52, 17.93], [3.85, 5.04, 18.27], [-2.15, 3.21, 18.79], [0.18, 6.29, 19.3], [-4.8, 3.78, 19.58], [2.81, 5.78, 19.98], [-1.18, 2.51, 20.56], [1.2, 4.96, 20.94], [-2.75, 3.32, 21.55], [-0.13, 1.3, 21.75], [-0.16, 3.74, 22.33], [2.24, 5.78, 22.57], [-3.8, 2.34, 23.13], [3.54, 4.37, 23.32], [-3.16, 3.22, 24.74], [0.23, 6.23, 24.52], [-3.84, 3.0, 43.84], [-3.76, 5.76, 43.7], [-6.4, 4.53, 43.7], [-4.73, 4.36, 43.19], [-7.94, 4.44, 42.82], [-2.25, 6.16, 42.81], [-0.56, 6.2, 42.92], [-2.25, 4.85, 41.61], [-2.88, 7.76, 42.19], [-4.93, 4.5, 41.43], [-3.19, 2.46, 41.16], [-5.01, 7.18, 41.07], [-3.36, 4.16, 40.35], [-6.65, 3.79, 39.94], [-3.7, 5.78, 39.58], [-6.72, 6.17, 39.48], [-3.73, 8.17, 39.04], [-4.44, 3.45, 38.95], [-1.41, 6.71, 38.89], [0.25, 6.87, 38.36], [-3.16, 6.57, 38.05], [-6.56, 6.26, 37.75], [-4.89, 6.43, 37.24], [-6.89, 4.66, 37.14], [-2.55, 5.0, 37.08], [0.43, 6.94, 36.61], [-2.68, 7.4, 36.51], [-4.61, 4.32, 36.15], [-2.93, 8.99, 35.69], [-1.26, 6.11, 35.23], [-3.19, 3.03, 34.87], [-6.3, 3.49, 34.77], [-3.32, 5.43, 34.3], [-3.99, 8.29, 34.24], [-5.99, 6.52, 34.14], [-4.33, 6.69, 33.63], [-2.71, 3.87, 33.32], [-6.12, 3.56, 33.02], [-4.45, 3.72, 32.51], [-1.44, 6.99, 32.41], [-7.12, 4.82, 32.35], [-4.14, 6.76, 31.89], [-2.24, 4.7, 31.78], [0.85, 6.65, 31.42], [-2.51, 6.28, 30.97], [-5.83, 5.87, 30.58], [-2.78, 7.9, 30.16], [-0.87, 5.81, 30.03], [-7.85, 5.29, 29.52], [-3.6, 5.57, 29.59], [-5.55, 3.78, 29.39], [-3.89, 4.02, 28.86], [-2.29, 8.68, 28.63], [-0.73, 5.84, 28.29], [-4.09, 8.71, 27.77], [-5.86, 6.85, 27.45], [-1.83, 7.07, 27.68], [-3.69, 4.14, 27.13], [-6.8, 4.4, 27.08], [-3.75, 6.56, 26.34], [-6.95, 5.97, 26.29], [-5.35, 2.96, 25.93], [-2.05, 5.37, 25.52], [-5.52, 5.52, 25.12], [-8.85, 5.51, 43.84], [1.25, 3.24, 43.7], [-1.38, 2.02, 43.7], [0.29, 1.84, 43.19], [-2.92, 1.92, 42.82], [2.76, 3.64, 42.81], [-5.58, 8.72, 42.92], [-7.26, 7.37, 41.61], [2.13, 5.24, 42.19], [0.09, 1.98, 41.43], [-8.2, 4.98, 41.16], [-0.0, 4.66, 41.07], [-8.38, 6.68, 40.35], [-1.64, 1.27, 39.94], [1.31, 3.26, 39.58], [-1.71, 3.65, 39.48], [1.28, 5.65, 39.04], [0.58, 0.93, 38.95], [3.6, 4.2, 38.89], [-4.77, 9.39, 38.36], [1.86, 4.05, 38.05], [-1.54, 3.74, 37.75], [0.12, 3.91, 37.24], [-1.88, 2.14, 37.14], [2.47, 2.48, 37.08], [-4.58, 9.46, 36.61], [2.34, 4.88, 36.51], [0.41, 1.8, 36.15], [2.08, 6.48, 35.69], [-6.28, 8.63, 35.23], [-8.21, 5.55, 34.87], [-1.28, 0.97, 34.77], [1.7, 2.91, 34.3], [1.02, 5.78, 34.24], [-0.98, 4.0, 34.14], [0.69, 4.17, 33.63], [-7.73, 6.38, 33.32], [-1.1, 1.04, 33.02], [0.56, 1.21, 32.51], [3.58, 4.47, 32.41], [-2.11, 2.3, 32.35], [0.87, 4.24, 31.89], [-7.25, 7.22, 31.78], [-4.17, 9.17, 31.42], [2.5, 3.78, 30.96], [-0.84, 3.37, 30.5], [2.28, 5.38, 30.08], [-5.9, 8.27, 30.0], [-2.86, 2.74, 29.49], [1.38, 3.07, 29.64], [-0.52, 1.24, 29.23], [1.17, 1.54, 28.86], [-2.31, 1.19, 28.49], [-5.74, 8.41, 28.28], [0.89, 6.2, 27.71], [-0.93, 4.21, 27.69], [3.2, 4.53, 27.55], [1.52, 1.76, 27.16], [-1.8, 1.93, 26.88], [1.17, 4.3, 26.25], [-2.02, 3.62, 26.15], [0.04, 0.24, 26.11], [-8.03, 5.83, 24.92], [-0.51, 3.46, 24.96]], "relaxed_positions_A": [[-5.0, 3.82, 6.56], [-2.55, 6.16, 6.74], [-3.81, 7.57, 7.49], [-1.22, 4.99, 7.67], [-2.29, 8.47, 8.36], [-4.93, 6.32, 8.61], [-4.91, 8.83, 9.15], [-2.28, 5.88, 9.48], [-1.2, 7.55, 10.08], [-3.84, 5.01, 10.41], [-2.84, 8.31, 10.98], [-0.18, 6.3, 11.4], [-5.21, 3.77, 11.7], [-2.87, 5.73, 12.19], [-3.85, 7.56, 12.71], [-1.17, 5.04, 13.05], [-2.15, 8.25, 13.57], [-4.81, 6.3, 14.11], [-4.81, 8.82, 14.27], [-2.15, 5.73, 14.8], [-1.17, 7.56, 15.32], [-3.85, 5.04, 15.66], [-2.87, 8.25, 16.18], [-0.2, 6.3, 16.72], [-5.22, 3.78, 16.88], [-2.87, 5.73, 17.41], [-3.85, 7.56, 17.93], [-1.17, 5.04, 18.27], [-2.15, 8.25, 18.79], [-4.79, 6.28, 19.35], [-4.79, 8.81, 19.45], [-2.18, 5.75, 20.07], [-1.13, 7.52, 20.55], [-3.85, 5.03, 21.01], [-2.69, 8.42, 21.51], [-0.19, 6.25, 21.91], [-5.15, 3.76, 22.28], [-2.87, 5.79, 22.8], [-3.75, 7.63, 23.11], [-1.13, 5.08, 23.68], [-2.12, 8.24, 24.19], [-4.99, 8.31, 24.53], [-5.0, 8.85, 6.56], [-7.57, 6.16, 6.74], [1.2, 2.53, 7.49], [-6.24, 4.99, 7.67], [2.72, 3.43, 8.36], [0.08, 1.29, 8.61], [0.11, 3.79, 9.15], [-7.29, 5.88, 9.48], [-6.21, 7.55, 10.08], [-8.85, 5.01, 10.41], [2.18, 3.27, 10.98], [-5.2, 6.3, 11.4], [-5.21, 8.81, 11.7], [-7.88, 5.73, 12.19], [1.17, 2.52, 12.71], [-6.18, 5.04, 13.05], [2.87, 3.21, 13.57], [0.2, 1.26, 14.11], [0.2, 3.78, 14.27], [-7.16, 5.73, 14.8], [-6.18, 7.56, 15.32], [-8.86, 5.04, 15.66], [2.15, 3.21, 16.18], [-5.22, 6.3, 16.72], [-5.22, 8.82, 16.88], [-7.88, 5.73, 17.41], [1.17, 2.52, 17.93], [-6.18, 5.04, 18.27], [2.87, 3.21, 18.79], [0.19, 1.25, 19.26], [0.21, 3.75, 19.56], [-7.15, 5.78, 19.99], [-6.14, 7.54, 20.52], [-8.88, 5.1, 20.8], [2.4, 3.39, 21.6], [-5.22, 6.3, 22.04], [-5.09, 8.79, 21.95], [-7.96, 5.86, 22.52], [0.73, 2.19, 23.48], [-6.46, 4.96, 23.43], [2.13, 3.49, 24.37], [-0.66, 0.92, 24.21], [0.01, 3.82, 6.56], [2.46, 6.16, 6.74], [-3.81, 2.53, 7.49], [3.79, 4.99, 7.67], [-2.29, 3.43, 8.36], [0.08, 6.32, 8.61], [-4.91, 3.79, 9.15], [2.74, 5.88, 9.48], [-1.2, 2.52, 10.08], [1.18, 5.01, 10.41], [-2.84, 3.27, 10.98], [-0.18, 1.26, 11.4], [-0.19, 3.77, 11.7], [2.15, 5.73, 12.19], [-3.85, 2.52, 12.71], [3.85, 5.04, 13.05], [-2.15, 3.21, 13.57], [0.2, 6.3, 14.11], [-4.81, 3.78, 14.27], [2.87, 5.73, 14.8], [-1.17, 2.52, 15.32], [1.17, 5.04, 15.66], [-2.87, 3.21, 16.18], [-0.2, 1.26, 16.72], [-0.2, 3.78, 16.88], [2.15, 5.73, 17.41], [-3.85, 2.52, 17.93], [3.85, 5.04, 18.27], [-2.15, 3.21, 18.79], [0.18, 6.29, 19.31], [-4.8, 3.78, 19.58], [2.82, 5.77, 19.99], [-1.19, 2.52, 20.56], [1.19, 4.97, 20.94], [-2.76, 3.31, 21.55], [-0.13, 1.31, 21.74], [-0.17, 3.75, 22.32], [2.25, 5.79, 22.56], [-3.8, 2.35, 23.12], [3.54, 4.38, 23.32], [-3.14, 3.23, 24.72], [0.24, 6.23, 24.52], [-3.83, 3.0, 43.85], [-3.76, 5.76, 43.7], [-6.39, 4.54, 43.7], [-4.72, 4.36, 43.19], [-7.93, 4.44, 42.82], [-2.25, 6.16, 42.82], [-0.56, 6.21, 42.92], [-2.25, 4.85, 41.61], [-2.88, 7.77, 42.19], [-4.92, 4.51, 41.43], [-3.19, 2.46, 41.16], [-5.01, 7.18, 41.07], [-3.36, 4.17, 40.36], [-6.65, 3.79, 39.94], [-3.7, 5.78, 39.58], [-6.72, 6.18, 39.48], [-3.73, 8.17, 39.05], [-4.43, 3.46, 38.95], [-1.41, 6.72, 38.89], [0.25, 6.88, 38.36], [-3.15, 6.57, 38.06], [-6.55, 6.27, 37.75], [-4.89, 6.43, 37.24], [-6.89, 4.66, 37.14], [-2.55, 5.0, 37.08], [0.43, 6.94, 36.62], [-2.67, 7.4, 36.51], [-4.6, 4.32, 36.15], [-2.93, 9.0, 35.69], [-1.26, 6.12, 35.23], [-3.19, 3.04, 34.87], [-6.3, 3.5, 34.77], [-3.31, 5.44, 34.3], [-3.99, 8.3, 34.24], [-5.99, 6.53, 34.14], [-4.32, 6.69, 33.63], [-2.71, 3.87, 33.33], [-6.11, 3.56, 33.03], [-4.45, 3.73, 32.51], [-1.43, 7.0, 32.41], [-7.12, 4.82, 32.35], [-4.14, 6.76, 31.89], [-2.23, 4.7, 31.78], [0.85, 6.66, 31.42], [-2.5, 6.28, 30.96], [-5.83, 5.87, 30.57], [-2.78, 7.9, 30.17], [-0.86, 5.82, 30.04], [-7.86, 5.29, 29.53], [-3.6, 5.57, 29.6], [-5.55, 3.79, 29.38], [-3.89, 4.01, 28.85], [-2.29, 8.68, 28.63], [-0.74, 5.84, 28.29], [-4.09, 8.72, 27.78], [-5.86, 6.84, 27.47], [-1.83, 7.08, 27.68], [-3.69, 4.14, 27.13], [-6.81, 4.4, 27.07], [-3.75, 6.56, 26.34], [-6.94, 5.97, 26.3], [-5.36, 2.96, 25.92], [-2.04, 5.38, 25.52], [-5.5, 5.5, 25.13], [-8.85, 5.52, 43.85], [1.25, 3.24, 43.7], [-1.38, 2.02, 43.7], [0.29, 1.84, 43.19], [-2.92, 1.92, 42.82], [2.77, 3.64, 42.82], [-5.57, 8.73, 42.92], [-7.26, 7.37, 41.61], [2.14, 5.25, 42.19], [0.09, 1.99, 41.43], [-8.2, 4.98, 41.16], [0.0, 4.66, 41.07], [-8.38, 6.69, 40.36], [-1.63, 1.28, 39.94], [1.32, 3.26, 39.58], [-1.71, 3.66, 39.48], [1.29, 5.65, 39.05], [0.58, 0.94, 38.95], [3.61, 4.2, 38.89], [-4.76, 9.4, 38.36], [1.86, 4.05, 38.06], [-1.54, 3.75, 37.75], [0.13, 3.91, 37.24], [-1.87, 2.14, 37.14], [2.47, 2.49, 37.08], [-4.58, 9.46, 36.62], [2.34, 4.89, 36.51], [0.41, 1.8, 36.15], [2.08, 6.48, 35.69], [-6.27, 8.64, 35.23], [-8.21, 5.55, 34.87], [-1.28, 0.98, 34.77], [1.7, 2.92, 34.3], [1.03, 5.78, 34.24], [-0.97, 4.01, 34.14], [0.69, 4.17, 33.63], [-7.73, 6.39, 33.33], [-1.1, 1.04, 33.03], [0.57, 1.21, 32.51], [3.58, 4.48, 32.41], [-2.11, 2.3, 32.35], [0.87, 4.24, 31.89], [-7.25, 7.22, 31.78], [-4.16, 9.18, 31.42], [2.5, 3.78, 30.96], [-0.84, 3.38, 30.48], [2.28, 5.38, 30.08], [-5.9, 8.28, 30.01], [-2.86, 2.74, 29.5], [1.38, 3.06, 29.65], [-0.52, 1.24, 29.22], [1.17, 1.54, 28.86], [-2.31, 1.19, 28.49], [-5.74, 8.41, 28.28], [0.89, 6.2, 27.72], [-0.93, 4.21, 27.7], [3.2, 4.53, 27.54], [1.52, 1.76, 27.16], [-1.81, 1.93, 26.88], [1.17, 4.32, 26.24], [-2.01, 3.62, 26.15], [0.04, 0.25, 26.1], [-8.01, 5.86, 24.91], [-0.5, 3.46, 24.96]], "largest_force_eV_per_A": 0.061}, "notes_on_the_results": {"warnings": ["HfO₂'s bare levels, and so the dipole, are those of its partly filled plane, and may be far from a real surface's. So may the line-up, where the crystals hardly bond.", "The joined cell has rearranged, moving an atom of O in HfO₂ by 2.0 Å and an atom of O in CaGe₂O₅ by 2.0 Å, and another search could end elsewhere.", "The crystals have begun to react or mix, and the values include that. These atoms have lost at least half of their shortest bonds to their own crystal, and are bonded to the other: 1 O of HfO₂ (from Hf to Ge)."]}, "run_times": ["structure search with the learned potential PET-MAD and D3 (254 atoms): 1,025 s on 16 vCPUs (AMD EPYC).", "r²SCAN+rVV10 potentials and edges of a bulk crystal in our DFT code, 2 runs (12 to 16 atoms): 7 to 10 s each on 16 vCPUs (AMD EPYC, Intel Xeon).", "HSE06 band edges of a bulk crystal in our DFT code, 2 runs (12 to 16 atoms): 11 to 16 s each on 16 vCPUs (AMD EPYC).", "r²SCAN+rVV10 relaxation of a slab in our DFT code, 5 runs (126 to 254 atoms): 136 to 1,907 s each on 16 vCPUs (Intel Xeon).", "r²SCAN+rVV10 single point of a slab in our DFT code, 5 runs (126 to 254 atoms): 91 to 591 s each on 16 vCPUs (Intel Xeon)."]}